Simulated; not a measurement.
{"property": "segregation of a dopant, solute or vacancy to a planar fault", "host": "Ge", "host_structure": "diamond-cubic", "fault": "intrinsic stacking fault on (1 1 1)", "guest": "interstitial Cu, at a charge of +1", "series": ["Interstitials at the intrinsic stacking fault on (1 1 1) in diamond-cubic Ge"], "definition": "A segregation energy is that of the cell with the guest at a site, less that with it at the reference, 11.5 Å from the fault's middle. A negative one means that the fault binds the guest. The cell has a uniform background of opposite charge, and no free carriers. The record is for this charge alone, which needn't be the stable one.", "method": "r²SCAN in VASP 6.6.1, with plane waves and PAW, in a fixed periodic cell of 192 sites, in which the faults lie 26 Å apart and the guest 13.9 Å from its images. The learned potential PET-MAD, which knows no charge, relaxed 16 starts, in the empty spheres and bonds near the fault and far from it. r²SCAN relaxed every atom from 14 starts, among them the potential's lowest forms, shaken and without symmetry. It took the PAW files Ge and Cu, and our own optimiser moved the atoms. Any Bader charges are critic2's, on VASP's grid, and any moments are within the PAW spheres. The plane waves had a cutoff of 370 eV, with Gaussian smearing of 0.01 eV, and energies are taken to zero width. The k-mesh was 2×2×1, shifted off Γ. Each final structure was run with and without spin, unless it had closed shells and a gap of over 0.4 eV, and the lower state kept. HSE06 and PBEsol repeated the main sites as single points on r²SCAN's structures, at 370 and 370 eV. The structures were scaled by 1.004 for PBEsol, which brings the pure host to that functional's own volume. HSE06 began from r²SCAN's spin, at the one k-point (¼, ¼, ¼) and with a coarser grid for the orbitals, and its energies add r²SCAN's change from those to its own mesh and grid. There is no spin–orbit coupling, and no vibration or temperature. Neighbours are listed out to 3.00 Å, or to 1.22 times the nearest one's distance if that is more. The clean fault's and the perfect crystal's values are from smaller cells, with their own meshes and cutoffs. VASP's warning BRMIX is harmless where it comes from starting a charged cell with neutral atoms' densities.", "known_errors": "No segregation energy has been checked against a measurement. Wider or longer cells moved ten guests' energies by 0.003 eV (3%) on average, and at most by 0.019. A search with about three times the starts, and harder shakes, changed one of 32 cases drawn at random by over 0.01 eV: an interstitial H, by 0.08. None of those guests had a lone pair. Any checks and tests that are quoted were made in another program, our DFT code, on like cells. On 33 cases in semiconductors, the two programs' segregation energies differed on average by 0.005 eV (2%) in r²SCAN and 0.004 (2%) in HSE06, and at most by 0.04 of 1.5 eV.", "segregation_energy_on_the_lowest_site_found_in_the_fault's_own_layers_eV": {"r2SCAN": -0.149, "HSE06": -0.117, "PBEsol": -0.142}, "agreement": "The methods agree on the sign. They span 0.032, or 24% of their mean size.", "sites": [{"height_ang": 0.0, "segregation_energy_eV": {"r2SCAN": -0.149, "HSE06": -0.117, "PBEsol": -0.142}, "r2SCAN": {"neighbours_ang": "5 Ge at 2.453, 1 Ge at 2.455", "bader_charge_e": 0.1, "gap_on_a_mesh_that_misses_the_band_edges_eV": 0.72}}, {"height_ang": 1.58, "segregation_energy_eV": {"r2SCAN": 0.165}, "r2SCAN": {"neighbours_ang": "2 Ge at 2.614, 1 Ge at 2.619, 2 Ge at 2.675, 1 Ge at 2.680, 1 Ge at 3.094, 2 Ge at 3.101, 1 Ge at 3.185", "bader_charge_e": 0.3, "gap_on_a_mesh_that_misses_the_band_edges_eV": 0.47}}, {"height_ang": -1.65, "segregation_energy_eV": {"r2SCAN": -0.056}, "r2SCAN": {"neighbours_ang": "2 Ge at 2.404, 2 Ge at 2.456, 2 Ge at 2.463", "bader_charge_e": 0.1, "gap_on_a_mesh_that_misses_the_band_edges_eV": 0.76}}, {"height_ang": -3.29, "segregation_energy_eV": {"r2SCAN": -0.062}, "r2SCAN": {"neighbours_ang": "1 Ge at 2.444, 4 Ge at 2.454, 1 Ge at 2.460", "bader_charge_e": 0.1, "gap_on_a_mesh_that_misses_the_band_edges_eV": 0.77}}, {"height_ang": -4.55, "segregation_energy_eV": {"r2SCAN": 0.036}, "r2SCAN": {"neighbours_ang": "1 Ge at 2.498, 1 Ge at 2.515, 2 Ge at 2.546, 1 Ge at 2.808, 2 Ge at 2.861, 2 Ge at 2.880, 1 Ge at 2.929", "bader_charge_e": 0.3, "gap_on_a_mesh_that_misses_the_band_edges_eV": 0.74}}, {"height_ang": -4.93, "segregation_energy_eV": {"r2SCAN": -0.025}, "r2SCAN": {"neighbours_ang": "2 Ge at 2.451, 4 Ge at 2.458", "bader_charge_e": 0.1, "gap_on_a_mesh_that_misses_the_band_edges_eV": 0.84}}, {"height_ang": -11.11, "segregation_energy_eV": {"r2SCAN": 0.067}, "r2SCAN": {"neighbours_ang": "1 Ge at 2.503, 1 Ge at 2.513, 2 Ge at 2.548, 1 Ge at 2.804, 1 Ge at 2.860, 1 Ge at 2.865, 1 Ge at 2.872, 1 Ge at 2.878, 1 Ge at 2.931", "bader_charge_e": 0.3, "gap_on_a_mesh_that_misses_the_band_edges_eV": 0.67}}, {"height_ang": -11.49, "role": "the reference", "stands_at_eV": 0.0, "r2SCAN": {"neighbours_ang": "5 Ge at 2.455, 1 Ge at 2.459", "bader_charge_e": 0.1, "gap_on_a_mesh_that_misses_the_band_edges_eV": 0.8}}, {"height_ang": -11.89, "segregation_energy_eV": {"r2SCAN": 0.068}, "r2SCAN": {"neighbours_ang": "2 Ge at 2.511, 1 Ge at 2.516, 1 Ge at 2.572, 3 Ge at 2.828, 3 Ge at 2.909", "bader_charge_e": 0.3, "gap_on_a_mesh_that_misses_the_band_edges_eV": 0.68}}, {"height_ang": 13.13, "segregation_energy_eV": {"r2SCAN": 0.01}, "r2SCAN": {"neighbours_ang": "1 Ge at 2.449, 5 Ge at 2.455", "bader_charge_e": 0.1, "gap_on_a_mesh_that_misses_the_band_edges_eV": 0.78}}], "clean_fault_r2SCAN": {"energy_mJ_per_m2": 77.3, "expansion_along_the_normal_ang": 0.038, "volume_for_each_site_ang3": 22.94}, "perfect_crystal_r2SCAN": {"space_group": "Fd-3m (227)", "unstrained_cell_to_which_the_indices_refer": {"a_ang": 5.68, "b_ang": 5.68, "c_ang": 5.68, "alpha": 90.0, "beta": 90.0, "gamma": 90.0}, "bulk_modulus_at_fixed_shape_and_sites_GPa": 73, "unstrained_gap_on_its_own_denser_mesh_eV": 0.37}, "structures_r2SCAN": {"about": "The atoms are those nearest the guest, in Å from it, with z along the fault's normal.", "cell_ang": [[12.049, -6.957, 0.0], [0.0, 13.913, 0.0], [0.0, 0.0, 26.272]], "at_a_height_of_0.0_ang": ["Cu 0.000 0.000 0.000", "Ge 2.087 1.205 -0.442", "Ge 2.087 -1.209 0.443", "Ge -0.005 2.413 0.443", "Ge -2.090 -1.206 0.443", "Ge 0.000 -2.414 -0.442", "Ge -2.092 1.208 -0.442", "Ge 2.017 1.165 -2.917", "Ge 2.017 -1.167 2.918", "Ge -0.003 2.332 2.917", "Ge -0.003 -2.333 -2.917", "Ge -2.023 1.165 -2.917", "Ge -2.023 -1.167 2.918", "Ge 2.004 -1.160 -3.722", "Ge -0.004 2.317 -3.721", "Ge 2.005 1.159 3.723", "Ge -2.011 -1.161 -3.721", "Ge -0.002 -2.319 3.723", "Ge -2.010 1.159 3.723"], "at_the_reference": ["Cu 0.000 0.000 0.000", "Ge 1.050 1.810 1.280", "Ge -1.044 -1.814 1.281", "Ge -1.045 -1.812 -1.286", "Ge -1.048 0.605 2.135", "Ge 1.048 1.812 -1.286", "Ge 1.052 -0.607 -2.139", "Ge -2.995 1.730 -1.230", "Ge 2.999 -1.732 1.222", "Ge -3.032 1.750 1.233", "Ge 1.013 -2.917 2.064", "Ge 3.033 0.582 2.064", "Ge -3.029 -0.584 -2.071", "Ge -1.008 2.915 -2.071", "Ge 3.036 -1.752 -1.240"]}, "run_times": ["r²SCAN relaxation of the perfect crystal, in VASP (2 atoms): 169 s on 16 vCPUs (AMD EPYC).", "r²SCAN relaxation of a fault, with single points of it and of the perfect crystal, in VASP (16 atoms): 243 s on 32 vCPUs (AMD EPYC).", "a search of a guest's sites and forms on the learned potential PET-MAD (192 atoms): 136 s on 16 vCPUs (AMD EPYC).", "r²SCAN runs of the wide cell without a guest, in VASP, 2 runs (192 atoms): 535 to 1,916 s each on 32 vCPUs (AMD EPYC, Intel Xeon).", "r²SCAN relaxation and single point of a guest at one site, in VASP, 14 runs (193 atoms): 1,545 to 15,465 s each on 32 vCPUs (AMD EPYC, Intel Xeon).", "HSE06 single points on r²SCAN's structures, in VASP, 2 runs (193 atoms): 2,979 to 3,077 s each on 32 vCPUs (AMD EPYC).", "PBEsol search for the perfect crystal's volume, in VASP (2 atoms): 15 s on 16 vCPUs (AMD EPYC).", "PBEsol single points on r²SCAN's structures, in VASP, 2 runs (193 atoms): 340 to 524 s each on 32 vCPUs (AMD EPYC)."]}